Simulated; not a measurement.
{"material": "P4/mbm Hf₃Ge₂(110) on P-3m1 ZrS₂(0001)", "family": "metals on semiconductors and insulators", "design": {"substrate": "ZrS2", "film": "Hf3Ge2", "fit": 1}, "method": "One abrupt interface between two stoichiometric slabs in vacuum, at 0 K, with the film strained to the substrate. Indices are on the axes of each space group's standard setting. Each crystal was relaxed beforehand in r²SCAN+rVV10 in VASP. The learned potential PET-MAD ranked its faces and endings, and with D3 chose the arrangement, and but for magnetic metals and some other magnets set the film's thinning and inner displacements and each slab's far face, which DFT holds as they are. r²SCAN+rVV10 in our DFT code (PAW, 480 eV, dipole correction) relaxed up to 6 Å on each side of the interface, and the same atoms of each slab alone, for up to three pairs of endings. The values are those of the pair with the highest work of separation less the cost of its two cuts, which is the potential's less what the bare slabs gain in DFT. Band edges are those of the unstrained bulk crystals in HSE06, plus any spin–orbit shift from r²SCAN in VASP, lined up by the atoms' potentials in each slab's middle, and followed to the interface along any field there.", "check_against_measurements": {"summary": "The barriers were compared with published measurements on 249 pairs, whatever face was measured and with a pair's two barriers related by its measured gap, and were 0.45 eV off for electrons and 0.53 for holes (root mean square), with the largest misses on wide gaps. Their differences between two substrates under one metal beat predicting none, though for electrons only narrowly without the gaps of over 5 eV, but those between two metals on one substrate didn't: they were 0.44 eV off against 0.38, though 70% of those measured at 0.2 eV or more had the right sign. The works were compared with those of 62 pairs, mostly from liquid drops on ceramics or glass and then raised by 28% (the median by which the solid metals' calculated surface energies exceed their liquids' measured surface tensions), and were 0.76 J/m² too high on average, most of all on nitrides, SiC and diamond, and their differences were worse than predicting none (1.04 against 0.54 J/m²). The dipole is unchecked. Where two metals' barriers were calculated to differ by 0.65 eV or more, the measured difference was typically a third of that, so a ranking of metals is the calculation's, and may not hold in real contacts. The 25 electron barriers that were calculated at 0.6 eV or less, with 1.5 eV or more for holes, were 0.5 eV too low on average. About a fifth of the library was added after this comparison: most of its magnets, ordered alloys and semimetals, every crystal of over 24 atoms, and those with Pr, Nd or a noble gas. Eleven electron barriers with those metals, seven of them Cr's, were then 0.77 eV off, or 0.43 without Cr on BN, which was 2.2 eV too low. Three more were stopped unfinished.", "properties": {"electron barrier": {"bar": "missed, with an error in a change of substrate of 0.63 eV, against a bar of 0.40 and 1.31 for predicting no change", "least_change_taken_as_resolved": "0.65 eV"}, "hole barrier": {"bar": "missed, with an error in a change of substrate of 0.80 eV, against a bar of 0.40 and 1.71 for predicting no change", "least_change_taken_as_resolved": "0.8 eV"}}, "failed": {"a barrier's change between two metals on one substrate": "an error of 0.44 eV, against a bar of 0.40 and 0.38 for predicting no change", "work of separation": "an error in a change of 1.04 J/m², against a bar of 0.45 and 0.54 for predicting no change"}}, "known_limit": "Against measurements of liquid metals on crystals with a gap, this method's works of separation did worse than predicting no change. They are those of ideal, clean faces, and can be many times the measured ones, above all on diamond, SiC and nitrides.", "warnings": ["Nothing tests how far the two crystals would react in time, or whether this interface could be grown. Other faces, endings or oxygen contents can give very different values."], "caution": "Some of these results are doubtful; see the notes after them.", "substrate": {"formula": "ZrS2", "space_group": "P-3m1", "lattice_lengths_A": [3.678, 3.678, 5.856], "face": "(0001)", "cells_in_the_ending": 1, "outer_planes_before_relaxing": "S, Zr at 1.4 Å, S at 2.9 Å", "on_the_relaxed_bare_face": "each element's outermost atom lies at a depth of 0.0 Å for S and 1.4 Å for Zr", "hse06_gap_eV": 1.67, "r2scan_rvv10_gap_without_spin_orbit_coupling_eV": 1.17, "spin_orbit_coupling_included": true, "bare_ionisation_energy_eV": 6.84, "bare_electron_affinity_eV": 5.17}, "film": {"formula": "Hf3Ge2", "space_group": "P4/mbm", "lattice_lengths_A": [7.088, 7.088, 3.684], "face": "(110)", "cells_in_the_ending": 1, "outer_planes_before_relaxing": "Ge, Hf at 0.4 Å, Hf₂ at 1.2 Å, Hf at 2.0 Å", "on_the_relaxed_bare_face": "each element's outermost atom lies at a depth of 0.0 Å for Ge and 0.5 Å for Hf", "note": "The lattice lengths are the unstrained crystal's, and the bare levels the strained film's.", "bare_work_function_eV": 4.45}, "fit": "2 cells of Hf₃Ge₂(110) on 6 of ZrS₂(0001), with [001] along [11-20], in 70.3 Å² and 132 atoms; the film is strained by −0.2% and −4.7% in the plane and +2.4% along its normal", "values": {"electron_barrier_eV": 0.18, "hole_barrier_eV": 1.49, "work_of_separation_J_per_m2": 2.07, "shortest_distance_across_A": 2.29, "interface_dipole_eV": -0.89}, "standard_errors": {"electron_barrier_eV": 0.2, "hole_barrier_eV": 0.2, "interface_dipole_eV": 0.2}, "definitions": {"electron_barrier_eV": "The substrate's conduction edge less the Fermi level.", "hole_barrier_eV": "The Fermi level less the substrate's valence edge.", "work_of_separation_J_per_m2": "The energy to part the interface into two relaxed slabs, with the film still strained.", "shortest_distance_across_A": "The shortest distance between an atom of the substrate and one of the film.", "interface_dipole_eV": "How far joining raises the film's levels against the substrate's, from where a common vacuum level puts them.", "standard_errors": "Rough allowances for tied endings, a field in a slab, charge in r²SCAN's bands or a semimetal's gap on the k-mesh. They aren't statistical, and leave out the method's own error."}, "search": ["the learned potential PET-MAD, with D3's dispersion, relaxed 32 placings of 3 pairs of endings, and has a work of separation of 1.80 J/m² for this one", "ZrS₂ ends, before relaxing and in one cell of its face, in S, Zr at 1.4 Å, S at 2.9 Å", "Hf₃Ge₂ ends, before relaxing and in one cell of its face, in Ge, Hf at 0.4 Å, Hf₂ at 1.2 Å, Hf at 2.0 Å"], "other_endings": ["in the same DFT with Hf₃Ge₂ ending in Hf₂Ge₂, Ge at 1.3 Å, Hf at 1.7 Å, Hf₂ at 2.5 Å, which ranks 0.99 J/m² behind: electron barrier 0.21 eV, hole barrier 1.46 eV, dipole −1.01 eV and work of separation 1.08 J/m², with a bare work function of 4.37 eV for Hf₃Ge₂ and Hf–S nearest across (its joined cell's furthest atom, of Hf, moved 0.26 Å; less sure, for charge in r²SCAN's own bands)", "in the same DFT with Hf₃Ge₂ ending in HfGe, Ge at 1.3 Å, Hf at 1.7 Å, Hf₂ at 2.5 Å (the cut goes through a plane of Hf₂Ge₂, and leaves it partly filled, with HfGe), which ranks 1.22 J/m² behind: electron barrier 0.22 eV, hole barrier 1.45 eV, dipole −1.13 eV and work of separation 0.78 J/m², with a bare work function of 4.27 eV for Hf₃Ge₂ and Hf–S nearest across (its joined cell's furthest atom, of Ge, moved 0.36 Å; less sure, for charge in r²SCAN's own bands)"], "bonding": "shortest distance across 2.29 Å (Ge–S, the film's atom first); contacts within 1.17 times their covalent radii and 0.7 Å of both atoms' shortest: Ge–S 2.8 per nm² at 2.29–2.30 Å, Hf–S 17.1 per nm² at 2.52–2.76 Å", "structure": {"cell_A": [[3.678, 0.0, 0.0], [0.0, 19.111, 0.0], [0.0, 0.0, 50.4]], "symbols": "S Zr S S Zr S S Zr S S Zr S S Zr S S Zr S S Zr S S Zr S S Zr S S Zr S S Zr S S Zr S S Zr S S Zr S S Zr S S Zr S S Zr S S Zr S S Zr S S Zr S S Zr S S Zr S S Zr S S Zr S Hf Hf Ge Ge Ge Hf Hf Hf Hf Ge Hf Hf Ge Ge Ge Hf Hf Hf Hf Ge Hf Hf Ge Ge Ge Hf Hf Hf Hf Ge Hf Hf Ge Ge Ge Hf Hf Hf Hf Ge Hf Hf Ge Ge Ge Hf Hf Hf Hf Ge Hf Hf Ge Ge Ge Hf Hf Hf Hf Ge", "substrate_atoms": 72, "positions_from_the_learned_potential_A": [[1.84, 1.05, 7.2], [3.67, 19.1, 8.63], [3.68, 2.12, 10.07], [1.84, 1.06, 12.99], [0.0, 0.0, 14.43], [3.68, 2.12, 15.87], [1.84, 1.06, 18.85], [0.0, 0.0, 20.29], [3.68, 2.12, 21.73], [1.89, 0.68, 25.02], [0.07, 18.93, 26.61], [3.61, 2.06, 27.96], [3.68, 4.24, 7.2], [1.84, 3.17, 8.63], [1.84, 5.3, 10.07], [3.68, 4.25, 12.99], [1.84, 3.19, 14.43], [1.84, 5.31, 15.87], [3.68, 4.25, 18.85], [1.84, 3.19, 20.29], [1.84, 5.31, 21.73], [3.33, 3.81, 24.55], [1.51, 2.87, 26.09], [1.13, 5.19, 27.19], [1.84, 7.42, 7.2], [3.67, 6.36, 8.63], [3.68, 8.49, 10.07], [1.84, 7.43, 12.99], [3.68, 6.37, 14.43], [3.68, 8.49, 15.87], [1.84, 7.43, 18.85], [3.68, 6.37, 20.29], [3.68, 8.49, 21.73], [0.99, 7.6, 24.91], [2.92, 6.0, 25.61], [2.27, 8.15, 28.28], [3.68, 10.61, 7.2], [1.84, 9.54, 8.63], [1.84, 11.67, 10.07], [3.68, 10.62, 12.99], [1.84, 9.56, 14.43], [1.84, 11.68, 15.87], [3.68, 10.62, 18.85], [1.84, 9.56, 20.29], [1.84, 11.68, 21.73], [2.26, 10.62, 25.41], [0.45, 9.37, 26.86], [0.38, 11.54, 28.19], [1.84, 13.79, 7.2], [3.67, 12.73, 8.63], [3.68, 14.86, 10.07], [1.84, 13.8, 12.99], [3.68, 12.74, 14.43], [3.68, 14.86, 15.87], [1.84, 13.8, 18.85], [3.68, 12.74, 20.29], [3.68, 14.86, 21.73], [2.14, 13.73, 24.42], [0.35, 12.46, 25.7], [0.16, 14.59, 27.13], [3.68, 16.98, 7.2], [1.84, 15.91, 8.63], [1.84, 18.05, 10.07], [3.68, 16.99, 12.99], [1.84, 15.93, 14.43], [1.84, 18.05, 15.87], [3.68, 16.99, 18.85], [1.84, 15.93, 20.29], [1.84, 18.05, 21.73], [0.15, 17.08, 24.71], [1.99, 15.8, 25.78], [1.94, 17.59, 28.02], [2.11, 18.06, 42.93], [2.11, 2.35, 42.94], [0.27, 16.21, 43.2], [0.27, 13.75, 43.2], [0.27, 0.65, 41.92], [2.11, 14.98, 41.51], [0.27, 3.03, 40.56], [0.28, 17.39, 40.56], [2.12, 0.65, 39.8], [0.28, 14.99, 39.39], [2.12, 13.37, 38.03], [2.12, 16.6, 38.03], [0.28, 1.9, 38.03], [0.28, 18.52, 38.03], [0.28, 14.99, 36.69], [2.12, 0.65, 36.27], [0.28, 17.37, 35.46], [0.28, 3.04, 35.46], [2.12, 14.99, 34.65], [0.26, 0.64, 34.22], [2.07, 18.17, 32.8], [2.09, 2.24, 32.87], [0.25, 16.27, 32.88], [0.28, 13.75, 32.96], [0.19, 0.63, 31.46], [2.1, 14.98, 31.26], [0.19, 3.05, 30.35], [0.16, 17.42, 30.06], [1.97, 0.73, 29.39], [0.25, 14.92, 29.35], [2.11, 8.5, 42.93], [2.11, 11.91, 42.94], [0.27, 6.66, 43.2], [0.27, 4.2, 43.2], [0.27, 10.21, 41.92], [2.11, 5.43, 41.51], [0.27, 12.58, 40.56], [0.28, 7.83, 40.56], [2.12, 10.21, 39.8], [0.28, 5.43, 39.39], [2.12, 3.81, 38.03], [2.12, 7.05, 38.03], [0.28, 11.45, 38.03], [0.28, 8.97, 38.03], [0.28, 5.43, 36.69], [2.12, 10.21, 36.27], [0.28, 7.82, 35.46], [0.28, 12.6, 35.46], [2.12, 5.43, 34.65], [0.29, 10.19, 34.25], [2.15, 8.59, 32.89], [2.14, 11.82, 32.95], [0.31, 6.7, 32.89], [0.27, 4.16, 32.93], [0.33, 10.18, 31.6], [2.15, 5.42, 31.27], [0.32, 12.6, 30.48], [0.37, 7.87, 30.18], [2.2, 10.33, 29.61], [0.36, 5.43, 29.32]], "relaxed_positions_A": [[1.84, 1.05, 7.2], [3.67, 19.1, 8.63], [3.68, 2.12, 10.07], [1.84, 1.06, 12.99], [0.0, 0.0, 14.43], [3.68, 2.12, 15.87], [1.84, 1.06, 18.85], [0.0, 0.0, 20.29], [3.68, 2.12, 21.73], [2.23, 1.01, 25.53], [0.38, 18.85, 26.98], [4.06, 1.87, 28.33], [3.68, 4.24, 7.2], [1.84, 3.17, 8.63], [1.84, 5.3, 10.07], [3.68, 4.25, 12.99], [1.84, 3.19, 14.43], [1.84, 5.31, 15.87], [3.68, 4.25, 18.85], [1.84, 3.19, 20.29], [1.84, 5.31, 21.73], [2.26, 4.08, 24.53], [0.41, 2.84, 25.85], [0.42, 4.99, 27.22], [1.84, 7.42, 7.2], [3.67, 6.36, 8.63], [3.68, 8.49, 10.07], [1.84, 7.43, 12.99], [3.68, 6.37, 14.43], [3.68, 8.49, 15.87], [1.84, 7.43, 18.85], [3.68, 6.37, 20.29], [3.68, 8.49, 21.73], [0.42, 7.62, 24.96], [2.26, 6.16, 25.85], [2.22, 7.94, 28.31], [3.68, 10.61, 7.2], [1.84, 9.54, 8.63], [1.84, 11.67, 10.07], [3.68, 10.62, 12.99], [1.84, 9.56, 14.43], [1.84, 11.68, 15.87], [3.68, 10.62, 18.85], [1.84, 9.56, 20.29], [1.84, 11.68, 21.73], [2.22, 10.6, 25.53], [0.38, 9.31, 26.99], [0.38, 11.45, 28.32], [1.84, 13.79, 7.2], [3.67, 12.73, 8.63], [3.68, 14.86, 10.07], [1.84, 13.8, 12.99], [3.68, 12.74, 14.43], [3.68, 14.86, 15.87], [1.84, 13.8, 18.85], [3.68, 12.74, 20.29], [3.68, 14.86, 21.73], [2.2, 13.65, 24.46], [0.37, 12.42, 25.82], [0.36, 14.57, 27.19], [3.68, 16.98, 7.2], [1.84, 15.91, 8.63], [1.84, 18.05, 10.07], [3.68, 16.99, 12.99], [1.84, 15.93, 14.43], [1.84, 18.05, 15.87], [3.68, 16.99, 18.85], [1.84, 15.93, 20.29], [1.84, 18.05, 21.73], [0.36, 17.2, 24.92], [2.2, 15.71, 25.8], [2.22, 17.5, 28.32], [2.21, 17.94, 43.12], [2.21, 2.24, 43.13], [0.37, 16.1, 43.39], [0.37, 13.64, 43.39], [0.37, 0.54, 42.11], [2.21, 14.87, 41.7], [0.37, 2.92, 40.75], [0.37, 17.28, 40.75], [2.21, 0.54, 39.99], [0.37, 14.87, 39.58], [2.21, 13.26, 38.22], [2.21, 16.49, 38.22], [0.38, 1.78, 38.22], [0.37, 18.41, 38.22], [0.37, 14.87, 36.88], [2.21, 0.54, 36.46], [0.37, 17.26, 35.65], [0.38, 2.93, 35.65], [2.21, 14.87, 34.84], [0.37, 0.53, 34.41], [2.21, 18.03, 33.03], [2.21, 2.15, 33.07], [0.37, 16.14, 33.07], [0.37, 13.63, 33.14], [0.38, 0.49, 31.72], [2.21, 14.85, 31.43], [0.37, 2.92, 30.63], [0.38, 17.28, 30.34], [2.22, 0.61, 29.72], [0.38, 14.8, 29.48], [2.21, 8.39, 43.12], [2.21, 11.8, 43.13], [0.37, 6.55, 43.39], [0.37, 4.09, 43.39], [0.37, 10.09, 42.11], [2.21, 5.32, 41.7], [0.37, 12.47, 40.75], [0.37, 7.72, 40.75], [2.21, 10.1, 39.99], [0.37, 5.32, 39.58], [2.21, 3.7, 38.22], [2.21, 6.94, 38.22], [0.38, 11.34, 38.22], [0.37, 8.85, 38.22], [0.37, 5.32, 36.88], [2.21, 10.1, 36.46], [0.37, 7.71, 35.65], [0.38, 12.49, 35.65], [2.21, 5.32, 34.84], [0.37, 10.09, 34.41], [2.21, 8.47, 33.03], [2.21, 11.71, 33.07], [0.37, 6.58, 33.07], [0.38, 4.07, 33.14], [0.37, 10.05, 31.72], [2.22, 5.29, 31.44], [0.37, 12.48, 30.62], [0.38, 7.72, 30.34], [2.22, 10.17, 29.7], [0.38, 5.25, 29.5]], "largest_force_eV_per_A": 0.02}, "notes_on_the_results": {"warnings": ["The Fermi level has reached r²SCAN's own conduction band, whose carriers hold it back, so the barriers are less sure. The edges are read just behind the relaxed atoms.", "The joined cell has rearranged, moving an atom of S in ZrS₂ by 1.7 Å, and another search could end elsewhere."]}, "run_times": ["structure search with the learned potential PET-MAD and D3 (132 atoms): 261 s on 16 vCPUs (AMD EPYC).", "r²SCAN+rVV10 potentials and edges of a bulk crystal in our DFT code (3 atoms): 11 s on 16 vCPUs (Intel Xeon).", "HSE06 band edges of a bulk crystal in our DFT code (3 atoms): 8 s on 16 vCPUs (AMD EPYC).", "r²SCAN+rVV10 relaxation of a slab in our DFT code, 7 runs (60 to 132 atoms): 38 to 1,017 s each on 16 vCPUs (AMD EPYC, Intel Xeon).", "r²SCAN+rVV10 single point of a slab in our DFT code, 3 runs (132 atoms): 310 to 714 s each on 60 vCPUs (AMD EPYC).", "r²SCAN+rVV10 single point of a slab in our DFT code, 4 runs (60 to 72 atoms): 51 to 176 s each on 16 vCPUs (AMD EPYC)."]}